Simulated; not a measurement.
{"material": "I4/mmm Ba₂ZrS₄(101) on R-3m SnSb₂Te₄(0001)", "family": "junctions of semiconductors and insulators", "design": {"substrate": "SnSb2Te4", "film": "Ba2ZrS4", "fit": 1}, "method": "One abrupt interface between two stoichiometric slabs in vacuum, at 0 K, with the film strained to the substrate. Indices are on the axes of each space group's standard setting. Each crystal was relaxed beforehand in r²SCAN+rVV10 in VASP. The learned potential PET-MAD ranked its faces and endings, and with D3 chose the arrangement, and but for magnetic metals and some other magnets set the film's thinning and inner displacements and each slab's far face, which DFT holds as they are. r²SCAN+rVV10 in our DFT code (PAW, 480 eV, dipole correction) relaxed up to 6 Å on each side of the interface, and the same atoms of each slab alone, for up to three pairs of endings. The values are those of the pair with the highest work of separation less the cost of its two cuts, which is the potential's less what the bare slabs gain in DFT. Band edges are those of the unstrained bulk crystals in HSE06, plus any spin–orbit shift from r²SCAN in VASP, lined up by the atoms' potentials in each slab's middle, and followed to the interface along any field there.", "check_against_measurements": {"summary": "The valence offsets were compared with published measurements on 103 pairs, whatever face was measured, and the conduction offsets on 40, many of them derived from measured gaps. They were 0.91 and 0.93 eV off (root mean square). Half of the valence offsets were within 0.38 eV, but 19 missed by over 1 eV, and the worst by 3.9 eV. Sorted afterwards, those with a face that is said to be made neutral by a partly filled plane, or with a warning of a field, did no better than predicting no change, and those with a gap of over 6 eV were about 1.2 eV off. The work and the dipole are unchecked. About a fifth of the library was added after this comparison: most of its magnets, ordered alloys and semimetals, every crystal of over 24 atoms, and those with Pr, Nd or a noble gas.", "properties": {"valence offset": {"bar": "missed, with a mean error in a change of 0.92 eV, against a bar of 0.35 and 1.76 for predicting no change", "least_change_taken_as_resolved": "0.95 eV"}, "conduction offset": {"bar": "missed, with a mean error in a change of 0.70 eV, against a bar of 0.35 and 1.42 for predicting no change", "least_change_taken_as_resolved": "0.95 eV"}}}, "known_limit": "Our DFT code often warns that a k-mesh, which is shifted off Γ, lacks the crystal's symmetry. For 107 bulk crystals with that warning, the HSE06 gaps were within 0.1 eV of VASP's. Its effect on the slabs is untested.", "warnings": ["Spin–orbit coupling may close or invert SnSb₂Te₄'s gap, which these edges don't allow for, so they may be out by a few tenths of an eV.", "Nothing tests how far the two crystals would react in time, or whether this interface could be grown. Other faces, endings or oxygen contents can give very different values."], "caution": "Some of these results are doubtful; see the notes after them.", "substrate": {"formula": "SnSb2Te4", "space_group": "R-3m", "lattice_lengths_A": [4.333, 4.333, 42.31], "face": "(0001)", "cells_in_the_ending": 1, "outer_planes_before_relaxing": "Te, Sb at 1.7 Å", "on_the_relaxed_bare_face": "each element's outermost atom lies at a depth of 0.0 Å for Te, 1.7 Å for Sb and 5.5 Å for Sn", "hse06_gap_eV": 0.22, "r2scan_rvv10_gap_without_spin_orbit_coupling_eV": 0.43, "spin_orbit_coupling_included": true, "bare_ionisation_energy_eV": 4.8, "bare_electron_affinity_eV": 4.58}, "film": {"formula": "Ba2ZrS4", "space_group": "I4/mmm", "lattice_lengths_A": [4.958, 4.958, 15.764], "face": "(101)", "cells_in_the_ending": 2, "outer_planes_before_relaxing": "S, Ba₂ at 0.7 Å, S₂ at 1.6 Å, Zr₂S₂ at 2.4 Å", "on_the_relaxed_bare_face": "each element's outermost atom lies at a depth of 0.0 Å for S, 1.1 Å for Ba and 2.1 Å for Zr", "note": "The lattice lengths are the unstrained crystal's, and the bare levels the strained film's.", "hse06_gap_eV": 1.36, "r2scan_rvv10_gap_without_spin_orbit_coupling_eV": 0.9, "spin_orbit_coupling_included": true, "bare_ionisation_energy_eV": 5.22, "bare_electron_affinity_eV": 3.85}, "fit": "4 cells of Ba₂ZrS₄(101) on 10 of SnSb₂Te₄(0001), with [11-1] along [1-210], in 162.6 Å² and 280 atoms; the film is strained by +1.8% and −2.6% in the plane and +0.4% along its normal", "values": {"valence_offset_eV": -0.79, "conduction_offset_eV": 0.35, "work_of_separation_J_per_m2": 0.28, "shortest_distance_across_A": 2.99, "interface_dipole_eV": -0.38, "alignment": "straddling (type I), with the lower conduction edge in SnSb₂Te₄ and the higher valence edge in SnSb₂Te₄"}, "standard_errors": {"work_of_separation_J_per_m2": 0.01, "valence_offset_eV": 0.3, "conduction_offset_eV": 0.3, "interface_dipole_eV": 0.12, "shortest_distance_across_A": 0.15}, "definitions": {"valence_offset_eV": "The film's valence edge less the substrate's.", "conduction_offset_eV": "The film's conduction edge less the substrate's.", "work_of_separation_J_per_m2": "The energy to part the interface into two relaxed slabs, with the film still strained.", "shortest_distance_across_A": "The shortest distance between an atom of the substrate and one of the film.", "interface_dipole_eV": "How far joining raises the film's levels against the substrate's, from where a common vacuum level puts them.", "standard_errors": "Rough allowances for tied endings, a field in a slab, charge in r²SCAN's bands or a semimetal's gap on the k-mesh. They aren't statistical, and leave out the method's own error."}, "search": ["the learned potential PET-MAD, with D3's dispersion, relaxed 48 placings of 3 pairs of endings, and has a work of separation of 0.32 J/m² for this one", "SnSb₂Te₄ ends, before relaxing and in one cell of its face, in Te, Sb at 1.7 Å", "Ba₂ZrS₄(101) is made neutral by a partly filled outer plane, and ends, before relaxing and in 2 cells of its face, in S, Ba₂ at 0.7 Å, S₂ at 1.6 Å, Zr₂S₂ at 2.4 Å"], "other_endings": ["in the same DFT with Ba₂ZrS₄ ending in Ba, S₂ at 0.9 Å, Zr₂S₂ at 1.7 Å, S₂ at 2.5 Å, which ranks 0.01 J/m² behind: valence offset −0.80 eV, conduction offset +0.35 eV, dipole −0.52 eV and work of separation 0.31 J/m², with a bare ionisation energy of 5.08 eV for Ba₂ZrS₄ and Ba–Te nearest across (its joined cell's furthest atom, of Ba, moved 0.95 Å)", "in the same DFT with Ba₂ZrS₄ ending in Ba, S₂ at 0.7 Å, Ba₂ at 1.3 Å, S₂ at 2.3 Å, which ranks 0.02 J/m² behind: valence offset −0.18 eV, conduction offset +0.96 eV, dipole −0.63 eV and work of separation 0.29 J/m², with a bare ionisation energy of 4.36 eV for Ba₂ZrS₄ and S–Te nearest across (its joined cell's furthest atom, of Ba, moved 0.54 Å)", "another pair of endings ties with the first, in this ranking or in the potential's alone, so its values could have come first"], "bonding": "shortest distance across 2.99 Å (S–Te, the film's atom first); contacts within 1.17 times their covalent radii and 0.7 Å of both atoms' shortest: Ba–Te 3.7 per nm² at 3.66–3.97 Å", "structure": {"cell_A": [[-8.666, 0.0, 0.0], [-2.166, -18.762, 0.0], [0.0, 0.0, 64.0]], "symbols": "Te Sb Te Sn Te Sb Te Te Sb Te Sn Te Sb Te Te Sb Te Sn Te Sb Te Te Sb Te Sn Te Sb Te Te Sb Te Sn Te Sb Te Te Sb Te Sn Te Sb Te Te Sb Te Sn Te Sb Te Te Sb Te Sn Te Sb Te Te Sb Te Sn Te Sb Te Te Sb Te Sn Te Sb Te Te Sb Te Sn Te Sb Te Te Sb Te Sn Te Sb Te Te Sb Te Sn Te Sb Te Te Sb Te Sn Te Sb Te Te Sb Te Sn Te Sb Te Te Sb Te Sn Te Sb Te Te Sb Te Sn Te Sb Te Te Sb Te Sn Te Sb Te Te Sb Te Sn Te Sb Te Te Sb Te Sn Te Sb Te S Ba Ba S S Zr S Zr S S S Ba Ba S S Ba Ba S S Zr S Zr S S S Ba Ba S S Ba Ba S S Zr S Zr S S S Ba Ba S S Ba Ba S S Zr S Zr S S S Ba Ba S S Ba Ba S S Zr S Zr S S S Ba Ba S S Ba Ba S S Zr S Zr S S S Ba Ba S S Ba Ba S S Zr S Zr S S S Ba Ba S S Ba Ba S S Zr S Zr S S S Ba Ba S S Ba Ba S S Zr S Zr S S S Ba Ba S S Ba Ba S S Zr S Zr S S S Ba Ba S", "substrate_atoms": 140, "positions_from_the_learned_potential_A": [[-6.5, -13.76, 6.5], [-8.66, -15.0, 8.17], [-8.67, -12.51, 10.15], [-6.5, -13.76, 12.03], [-8.67, -15.01, 13.91], [-8.67, -12.51, 15.88], [-6.5, -13.76, 17.54], [-8.67, -15.01, 20.61], [-8.67, -12.51, 22.27], [-6.5, -13.76, 24.25], [-8.67, -15.01, 26.13], [-8.65, -12.52, 28.0], [-6.49, -13.71, 30.03], [-6.54, -11.16, 31.65], [-2.16, -13.76, 6.5], [-4.33, -15.0, 8.17], [-4.33, -12.51, 10.15], [-2.17, -13.76, 12.03], [-4.33, -15.01, 13.91], [-4.33, -12.51, 15.88], [-2.17, -13.76, 17.54], [-4.33, -15.01, 20.61], [-4.33, -12.51, 22.27], [-2.17, -13.76, 24.25], [-4.33, -15.01, 26.13], [-4.33, -12.53, 28.04], [-2.16, -13.78, 30.0], [-1.97, -11.09, 31.57], [-4.33, -10.0, 6.5], [-6.5, -11.25, 8.17], [-6.5, -8.75, 10.15], [-4.33, -10.01, 12.03], [-6.5, -11.26, 13.91], [-6.5, -8.76, 15.88], [-4.33, -10.01, 17.54], [-6.5, -11.26, 20.61], [-6.5, -8.76, 22.27], [-4.33, -10.01, 24.25], [-6.5, -11.26, 26.13], [-6.41, -8.8, 27.87], [-4.36, -9.98, 29.93], [-4.36, -7.49, 31.62], [-6.5, -6.25, 6.5], [-8.66, -7.5, 8.17], [-8.67, -5.0, 10.15], [-6.5, -6.25, 12.03], [-8.67, -7.5, 13.91], [-8.67, -5.0, 15.88], [-6.5, -6.25, 17.54], [-8.67, -7.5, 20.61], [-8.67, -5.0, 22.27], [-6.5, -6.25, 24.25], [-8.67, -7.5, 26.13], [-8.67, -4.98, 28.03], [-6.55, -6.26, 29.89], [-6.54, -3.96, 31.58], [-8.66, -10.0, 6.5], [-2.16, -11.25, 8.17], [-2.17, -8.75, 10.15], [-8.67, -10.01, 12.03], [-2.17, -11.26, 13.91], [-2.17, -8.76, 15.88], [-8.67, -10.01, 17.54], [-2.17, -11.26, 20.61], [-2.17, -8.76, 22.27], [-8.67, -10.01, 24.25], [-2.17, -11.26, 26.13], [-2.19, -8.73, 27.94], [-8.58, -10.01, 29.92], [-8.66, -7.51, 31.62], [-2.16, -6.25, 6.5], [-4.33, -7.5, 8.17], [-4.33, -5.0, 10.15], [-2.17, -6.25, 12.03], [-4.33, -7.5, 13.91], [-4.33, -5.0, 15.88], [-2.17, -6.25, 17.54], [-4.33, -7.5, 20.61], [-4.33, -5.0, 22.27], [-2.17, -6.25, 24.25], [-4.33, -7.5, 26.13], [-4.34, -5.01, 27.97], [-2.16, -6.28, 29.98], [-2.22, -3.8, 31.69], [-4.33, -2.5, 6.5], [-6.5, -3.75, 8.17], [-6.5, -1.25, 10.15], [-4.33, -2.5, 12.03], [-6.5, -3.75, 13.91], [-6.5, -1.25, 15.88], [-4.33, -2.5, 17.54], [-6.5, -3.75, 20.61], [-6.5, -1.25, 22.27], [-4.33, -2.5, 24.25], [-6.5, -3.75, 26.13], [-6.54, -1.25, 28.06], [-4.35, -2.61, 29.98], [-4.32, -0.04, 31.65], [-8.66, -2.5, 6.5], [-2.16, -3.75, 8.17], [-2.17, -1.25, 10.15], [-8.67, -2.5, 12.03], [-2.17, -3.75, 13.91], [-2.17, -1.25, 15.88], [-8.67, -2.5, 17.54], [-2.17, -3.75, 20.61], [-2.17, -1.25, 22.27], [-8.67, -2.5, 24.25], [-2.17, -3.75, 26.13], [-2.17, -1.25, 28.07], [-8.73, -2.46, 29.98], [-2.27, -18.71, 31.7], [-4.33, -17.51, 6.5], [-6.5, -18.76, 8.17], [-6.5, -16.26, 10.15], [-4.33, -17.51, 12.03], [-6.5, -18.76, 13.91], [-6.5, -16.26, 15.88], [-4.33, -17.51, 17.54], [-6.5, -18.76, 20.61], [-6.5, -16.26, 22.27], [-4.33, -17.51, 24.25], [-4.33, -0.0, 26.13], [-6.55, -16.23, 28.01], [-4.31, -17.43, 30.05], [-4.3, -14.98, 31.73], [-8.66, -17.51, 6.5], [-10.83, -18.76, 8.17], [-2.17, -16.26, 10.15], [-8.67, -17.51, 12.03], [-10.83, -18.76, 13.91], [-2.17, -16.26, 15.88], [-8.67, -17.51, 17.54], [-10.83, -18.76, 20.61], [-2.17, -16.26, 22.27], [-8.67, -17.51, 24.25], [0.0, 0.0, 26.13], [-2.18, -16.23, 28.06], [-8.67, -17.56, 30.0], [-8.66, -15.01, 31.75], [-9.77, -18.53, 57.5], [-3.53, -16.99, 56.36], [-8.64, -2.42, 56.3], [-6.36, -17.46, 55.54], [-2.71, -3.3, 55.46], [-8.7, -18.17, 55.35], [-4.21, -6.45, 55.09], [-4.96, -4.1, 54.92], [-5.9, -1.82, 55.03], [-0.33, -0.17, 54.15], [-7.41, -4.93, 55.0], [-3.22, -0.89, 53.29], [-1.48, -5.69, 53.41], [-8.2, -17.98, 52.71], [-4.72, -4.02, 52.58], [-5.5, -7.07, 51.96], [-7.25, -2.04, 51.98], [-5.15, -17.03, 51.1], [-1.36, -2.95, 51.1], [-7.48, -17.77, 50.32], [-2.87, -6.05, 50.32], [-3.69, -3.7, 50.32], [-4.5, -1.36, 50.32], [-9.81, -18.53, 49.55], [-6.02, -4.46, 49.55], [-1.78, -0.52, 48.61], [-8.82, -5.21, 48.61], [-6.77, -17.56, 47.95], [-2.98, -3.49, 47.95], [-4.18, -6.47, 47.28], [-5.81, -1.77, 47.28], [-3.73, -16.6, 46.34], [-8.61, -2.53, 46.34], [-6.07, -17.35, 45.57], [-1.46, -5.62, 45.57], [-2.28, -3.28, 45.57], [-3.08, -0.93, 45.57], [-8.4, -18.1, 44.8], [-4.61, -4.03, 44.8], [-0.36, -0.1, 43.86], [-7.41, -4.79, 43.86], [-5.35, -17.14, 43.2], [-1.56, -3.07, 43.2], [-2.77, -6.04, 42.53], [-4.39, -1.35, 42.53], [-5.57, -6.8, 41.59], [-7.2, -2.11, 41.59], [-4.65, -16.93, 40.82], [-8.71, -5.2, 40.82], [-0.86, -2.86, 40.82], [-1.67, -0.51, 40.82], [-6.99, -17.68, 40.05], [-3.19, -3.61, 40.05], [-9.76, -18.56, 39.13], [-6.07, -4.2, 39.15], [-3.67, -16.65, 38.56], [-8.78, -2.65, 38.44], [-1.42, -5.56, 37.68], [-2.96, -0.97, 37.83], [-4.18, -6.37, 36.24], [-5.84, -1.71, 36.99], [-6.65, -7.15, 36.17], [-7.36, -4.81, 35.86], [-8.2, -2.42, 35.88], [-0.27, -0.02, 36.04], [-5.67, -17.33, 35.71], [-1.89, -3.12, 35.64], [-8.4, -17.97, 34.7], [-4.67, -3.69, 34.7], [-7.16, -1.94, 33.73], [-4.35, -9.15, 57.5], [-6.78, -7.6, 56.36], [-5.39, -11.8, 56.3], [-0.95, -8.08, 55.54], [-8.13, -12.69, 55.46], [-3.28, -8.78, 55.35], [-9.63, -15.83, 55.09], [-1.71, -13.48, 54.92], [-2.65, -11.2, 55.03], [-5.75, -9.55, 54.15], [-4.16, -14.31, 55.0], [-8.63, -10.27, 53.29], [-6.9, -15.07, 53.41], [-2.78, -8.59, 52.71], [-10.14, -13.4, 52.58], [-2.25, -16.45, 51.96], [-4.0, -11.42, 51.98], [-8.4, -7.65, 51.1], [-6.77, -12.34, 51.1], [-2.07, -8.39, 50.32], [-8.29, -15.43, 50.32], [-9.11, -13.08, 50.32], [-1.25, -10.74, 50.32], [-4.4, -9.15, 49.55], [-2.77, -13.84, 49.55], [-7.19, -9.9, 48.61], [-5.57, -14.59, 48.61], [-1.35, -8.18, 47.95], [-8.39, -12.87, 47.95], [-9.6, -15.85, 47.28], [-2.56, -11.16, 47.28], [-6.98, -7.22, 46.34], [-5.36, -11.91, 46.34], [-9.32, -7.97, 45.57], [-6.87, -15.0, 45.57], [-7.69, -12.66, 45.57], [-8.5, -10.31, 45.57], [-2.98, -8.72, 44.8], [-10.02, -13.41, 44.8], [-5.78, -9.48, 43.86], [-4.16, -14.17, 43.86], [-8.6, -7.76, 43.2], [-6.98, -12.45, 43.2], [-8.19, -15.42, 42.53], [-9.81, -10.73, 42.53], [-2.32, -16.18, 41.59], [-3.95, -11.49, 41.59], [-7.9, -7.55, 40.82], [-5.46, -14.58, 40.82], [-6.28, -12.24, 40.82], [-7.09, -9.89, 40.82], [-1.57, -8.3, 40.05], [-8.61, -12.99, 40.05], [-4.35, -9.16, 39.1], [-2.82, -13.6, 39.12], [-6.93, -7.22, 38.53], [-5.55, -12.0, 38.45], [-6.88, -14.95, 37.77], [-8.42, -10.34, 37.83], [-9.65, -15.66, 36.36], [-2.63, -11.09, 36.9], [-3.42, -16.54, 36.21], [-4.17, -14.2, 36.07], [-5.11, -11.87, 35.89], [-5.73, -9.43, 35.98], [-8.93, -7.96, 35.7], [-7.45, -12.57, 35.65], [-2.96, -8.86, 34.68], [-1.56, -13.13, 34.66], [-4.2, -11.68, 33.66]], "relaxed_positions_A": [[-6.5, -13.76, 6.5], [-8.66, -15.0, 8.17], [-8.67, -12.51, 10.15], [-6.5, -13.76, 12.03], [-8.67, -15.01, 13.91], [-8.67, -12.51, 15.88], [-6.5, -13.76, 17.54], [-8.67, -15.01, 20.61], [-8.67, -12.51, 22.27], [-6.5, -13.76, 24.25], [-8.67, -15.01, 26.13], [-8.65, -12.54, 28.02], [-6.48, -13.67, 30.05], [-6.51, -11.17, 31.68], [-2.16, -13.76, 6.5], [-4.33, -15.0, 8.17], [-4.33, -12.51, 10.15], [-2.17, -13.76, 12.03], [-4.33, -15.01, 13.91], [-4.33, -12.51, 15.88], [-2.17, -13.76, 17.54], [-4.33, -15.01, 20.61], [-4.33, -12.51, 22.27], [-2.17, -13.76, 24.25], [-4.33, -15.01, 26.13], [-4.32, -12.54, 28.07], [-2.14, -13.76, 30.0], [-2.01, -11.14, 31.57], [-4.33, -10.0, 6.5], [-6.5, -11.25, 8.17], [-6.5, -8.75, 10.15], [-4.33, -10.01, 12.03], [-6.5, -11.26, 13.91], [-6.5, -8.76, 15.88], [-4.33, -10.01, 17.54], [-6.5, -11.26, 20.61], [-6.5, -8.76, 22.27], [-4.33, -10.01, 24.25], [-6.5, -11.26, 26.13], [-6.43, -8.81, 27.89], [-4.36, -9.96, 29.92], [-4.36, -7.51, 31.62], [-6.5, -6.25, 6.5], [-8.66, -7.5, 8.17], [-8.67, -5.0, 10.15], [-6.5, -6.25, 12.03], [-8.67, -7.5, 13.91], [-8.67, -5.0, 15.88], [-6.5, -6.25, 17.54], [-8.67, -7.5, 20.61], [-8.67, -5.0, 22.27], [-6.5, -6.25, 24.25], [-8.67, -7.5, 26.13], [-8.67, -4.99, 28.05], [-6.53, -6.24, 29.88], [-6.55, -3.94, 31.59], [-8.66, -10.0, 6.5], [-2.16, -11.25, 8.17], [-2.17, -8.75, 10.15], [-8.67, -10.01, 12.03], [-2.17, -11.26, 13.91], [-2.17, -8.76, 15.88], [-8.67, -10.01, 17.54], [-2.17, -11.26, 20.61], [-2.17, -8.76, 22.27], [-8.67, -10.01, 24.25], [-2.17, -11.26, 26.13], [-2.17, -8.74, 27.96], [-8.58, -10.01, 29.95], [-8.65, -7.53, 31.65], [-2.16, -6.25, 6.5], [-4.33, -7.5, 8.17], [-4.33, -5.0, 10.15], [-2.17, -6.25, 12.03], [-4.33, -7.5, 13.91], [-4.33, -5.0, 15.88], [-2.17, -6.25, 17.54], [-4.33, -7.5, 20.61], [-4.33, -5.0, 22.27], [-2.17, -6.25, 24.25], [-4.33, -7.5, 26.13], [-4.33, -5.01, 28.01], [-2.13, -6.27, 30.01], [-2.18, -3.8, 31.7], [-4.33, -2.5, 6.5], [-6.5, -3.75, 8.17], [-6.5, -1.25, 10.15], [-4.33, -2.5, 12.03], [-6.5, -3.75, 13.91], [-6.5, -1.25, 15.88], [-4.33, -2.5, 17.54], [-6.5, -3.75, 20.61], [-6.5, -1.25, 22.27], [-4.33, -2.5, 24.25], [-6.5, -3.75, 26.13], [-6.52, -1.25, 28.07], [-4.34, -2.58, 30.01], [-4.33, -0.04, 31.68], [-8.66, -2.5, 6.5], [-2.16, -3.75, 8.17], [-2.17, -1.25, 10.15], [-8.67, -2.5, 12.03], [-2.17, -3.75, 13.91], [-2.17, -1.25, 15.88], [-8.67, -2.5, 17.54], [-2.17, -3.75, 20.61], [-2.17, -1.25, 22.27], [-8.67, -2.5, 24.25], [-2.17, -3.75, 26.13], [-2.17, -1.25, 28.06], [-8.73, -2.43, 29.98], [-2.24, -18.73, 31.71], [-4.33, -17.51, 6.5], [-6.5, -18.76, 8.17], [-6.5, -16.26, 10.15], [-4.33, -17.51, 12.03], [-6.5, -18.76, 13.91], [-6.5, -16.26, 15.88], [-4.33, -17.51, 17.54], [-6.5, -18.76, 20.61], [-6.5, -16.26, 22.27], [-4.33, -17.51, 24.25], [-4.33, 0.0, 26.13], [-6.54, -16.26, 28.01], [-4.29, -17.39, 30.09], [-4.3, -14.95, 31.77], [-8.66, -17.51, 6.5], [-10.83, -18.76, 8.17], [-2.17, -16.26, 10.15], [-8.67, -17.51, 12.03], [-10.83, -18.76, 13.91], [-2.17, -16.26, 15.88], [-8.67, -17.51, 17.54], [-10.83, -18.76, 20.61], [-2.17, -16.26, 22.27], [-8.67, -17.51, 24.25], [0.0, 0.0, 26.13], [-2.18, -16.25, 28.06], [-8.65, -17.53, 30.01], [-8.65, -15.02, 31.73], [-9.78, -18.53, 57.51], [-3.54, -16.98, 56.37], [-8.65, -2.41, 56.32], [-6.37, -17.46, 55.56], [-2.72, -3.3, 55.47], [-8.7, -18.16, 55.36], [-4.22, -6.45, 55.1], [-4.97, -4.1, 54.94], [-5.91, -1.82, 55.05], [-0.34, -0.17, 54.17], [-7.42, -4.93, 55.01], [-3.23, -0.89, 53.31], [-1.49, -5.68, 53.43], [-8.2, -17.97, 52.73], [-4.73, -4.02, 52.59], [-5.5, -7.07, 51.98], [-7.25, -2.04, 51.99], [-5.16, -17.02, 51.11], [-1.37, -2.95, 51.11], [-7.49, -17.77, 50.34], [-2.88, -6.04, 50.33], [-3.7, -3.7, 50.34], [-4.51, -1.35, 50.33], [-9.82, -18.53, 49.57], [-6.03, -4.45, 49.57], [-1.79, -0.52, 48.63], [-8.83, -5.21, 48.63], [-6.78, -17.56, 47.96], [-2.99, -3.49, 47.96], [-4.19, -6.46, 47.29], [-5.82, -1.77, 47.29], [-3.74, -16.6, 46.36], [-8.62, -2.53, 46.36], [-6.08, -17.35, 45.59], [-1.47, -5.62, 45.58], [-2.29, -3.28, 45.59], [-3.09, -0.93, 45.58], [-8.41, -18.1, 44.82], [-4.62, -4.03, 44.82], [-0.37, -0.09, 43.88], [-7.41, -4.78, 43.88], [-5.36, -17.14, 43.21], [-1.57, -3.06, 43.21], [-2.78, -6.04, 42.54], [-4.4, -1.35, 42.54], [-5.58, -6.8, 41.61], [-7.2, -2.11, 41.61], [-4.66, -16.93, 40.83], [-8.72, -5.2, 40.83], [-0.87, -2.86, 40.83], [-1.68, -0.51, 40.83], [-6.99, -17.68, 40.07], [-3.2, -3.61, 40.07], [-9.78, -18.55, 39.16], [-6.09, -4.19, 39.18], [-3.73, -16.66, 38.56], [-8.8, -2.65, 38.45], [-1.43, -5.57, 37.69], [-2.97, -0.97, 37.84], [-4.18, -6.36, 36.22], [-5.85, -1.68, 36.99], [-6.66, -7.15, 36.18], [-7.37, -4.8, 35.93], [-8.25, -2.43, 35.89], [-0.3, -0.03, 36.07], [-5.67, -17.32, 35.66], [-1.92, -3.14, 35.62], [-8.42, -18.02, 34.78], [-4.72, -3.67, 34.75], [-7.2, -1.95, 33.73], [-4.36, -9.15, 57.51], [-6.78, -7.6, 56.37], [-5.4, -11.8, 56.32], [-0.96, -8.08, 55.56], [-8.13, -12.68, 55.47], [-3.29, -8.78, 55.36], [-9.64, -15.83, 55.1], [-1.72, -13.48, 54.94], [-2.66, -11.2, 55.05], [-5.76, -9.55, 54.17], [-4.17, -14.31, 55.01], [-8.64, -10.27, 53.31], [-6.91, -15.07, 53.43], [-2.79, -8.59, 52.73], [-10.15, -13.4, 52.59], [-2.26, -16.45, 51.98], [-4.0, -11.42, 51.99], [-8.41, -7.64, 51.11], [-6.78, -12.33, 51.11], [-2.07, -8.39, 50.34], [-8.3, -15.43, 50.33], [-9.12, -13.08, 50.34], [-1.26, -10.74, 50.33], [-4.41, -9.14, 49.57], [-2.78, -13.84, 49.57], [-7.2, -9.9, 48.63], [-5.58, -14.59, 48.63], [-1.36, -8.18, 47.96], [-8.4, -12.87, 47.96], [-9.61, -15.85, 47.29], [-2.57, -11.15, 47.29], [-6.99, -7.22, 46.36], [-5.37, -11.91, 46.36], [-9.33, -7.97, 45.59], [-6.88, -15.0, 45.58], [-7.7, -12.66, 45.59], [-8.51, -10.31, 45.58], [-2.99, -8.72, 44.82], [-10.03, -13.41, 44.82], [-5.79, -9.47, 43.88], [-4.16, -14.17, 43.88], [-8.61, -7.75, 43.21], [-6.99, -12.44, 43.21], [-8.19, -15.42, 42.54], [-9.82, -10.73, 42.54], [-2.33, -16.18, 41.61], [-3.95, -11.49, 41.61], [-7.91, -7.55, 40.83], [-5.47, -14.58, 40.83], [-6.29, -12.24, 40.83], [-7.09, -9.89, 40.83], [-1.58, -8.3, 40.07], [-8.62, -12.99, 40.07], [-4.37, -9.16, 39.14], [-2.84, -13.6, 39.15], [-6.97, -7.22, 38.53], [-5.57, -12.01, 38.47], [-6.88, -14.95, 37.78], [-8.42, -10.34, 37.84], [-9.66, -15.67, 36.37], [-2.62, -11.08, 36.93], [-3.43, -16.54, 36.22], [-4.18, -14.2, 36.11], [-5.14, -11.87, 35.9], [-5.74, -9.44, 36.04], [-8.92, -7.95, 35.66], [-7.45, -12.57, 35.62], [-2.98, -8.86, 34.74], [-1.6, -13.14, 34.73], [-4.21, -11.69, 33.68]], "largest_force_eV_per_A": 0.037}, "notes_on_the_results": {"warnings": ["Ba₂ZrS₄'s bare levels, and so the dipole, are those of its partly filled plane, and may be far from a real surface's. So may the line-up, where the crystals hardly bond."]}, "run_times": ["structure search with the learned potential PET-MAD and D3 (280 atoms): 903 s on 16 vCPUs (AMD EPYC).", "r²SCAN+rVV10 potentials and edges of a bulk crystal in our DFT code, 2 runs (7 atoms): 6 to 7 s each on 16 vCPUs (AMD EPYC).", "HSE06 band edges of a bulk crystal in our DFT code, 2 runs (7 atoms): 10 to 11 s each on 16 vCPUs (AMD EPYC).", "r²SCAN+rVV10 relaxation of a slab in our DFT code, 3 runs (280 atoms): 1,640 to 2,983 s each on 60 vCPUs (Intel Xeon).", "r²SCAN+rVV10 single point of a slab in our DFT code, 3 runs (280 atoms): 865 to 1,327 s each on 60 vCPUs (Intel Xeon).", "r²SCAN+rVV10 relaxation of a slab in our DFT code, 4 runs (140 atoms): 80 to 182 s each on 16 vCPUs (AMD EPYC).", "r²SCAN+rVV10 single point of a slab in our DFT code, 4 runs (140 atoms): 183 to 420 s each on 16 vCPUs (AMD EPYC, Intel Xeon).", "r²SCAN+rVV10 relaxation of a slab in our DFT code, with no result as it stopped with an error, 6 runs: 526 to 797 s each on 16 vCPUs (AMD EPYC, Intel Xeon)."]}